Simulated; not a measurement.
{"formula": "V12NiPt3", "space_group": "Pmmm", "property": "orbital make-up of the electronic states", "method": {"name": "r²SCAN, with Löwdin's projections of the states", "program": "our DFT code", "known_error": "In our tests on 61 crystals, our DFT code and VASP agreed within 0.05 eV on a centre and 1 point on a share nine times in ten, but another choice of orbitals often changes a share by 10 to 60% of itself, and typically moves a centre by 0.1 eV, or by 0.3 for an early metal's d and 0.7 for a metal's p."}, "notes": ["Our DFT code projects the states on free atoms' orbitals, made orthogonal by Löwdin's method, and our own script averages over energy, so counts and shares are approximate.", "A shell's centre is the mean energy of the middle 80% of its filled states, over all its element's atoms, and its marks are the means around their 10% and 90% points. Its count includes its share of the bonds, so a formally empty shell has one too.", "Energies are from the Fermi level, and states are counted down to −12 eV, or −17 for V 3d. A shell may have gaps between its marks, so its centre is a mean and needn't be a level. Weight in a distant band can pull a mark far out, and the centre too.", "Densities of states are of both spins, and are converged to about 5%, except beside narrow peaks and in dips. Those at the Fermi level are averaged over about 0.1 eV, so beside a steep edge they take in its tail.", "The rest of the states lies in shells that aren't named, such as most elements' outer s, or in no orbital, as between the atoms. Most metals' empty p shells aren't projected on, so their neighbours' counts and shares take in part of that weight.", "These states are calculated without spin–orbit coupling, which would split Pt 5d.", "The remaining notes are on the crystal's structure and ground state.", "r²SCAN can give a metal moments that are too large, or that the real one lacks, and can choose the wrong order."], "caution": "The crystal's structure or ground state is in some doubt; see the notes after the results.", "structure": {"cell": {"a": 4.761, "b": 4.761, "c": 9.512}, "sites": [["V", "2i", 0.2555, 0, 0], ["V", "2j", 0.2513, 0, 0.5], ["V", "2r", 0, 0.5, 0.1221], ["V", "2r", 0, 0.5, 0.3736], ["V", "4v", 0.5, 0.2529, 0.2447], ["Ni", "1f", 0.5, 0.5, 0], ["Pt", "1h", 0.5, 0.5, 0.5], ["Pt", "2q", 0, 0, 0.2494]], "relaxed_in": "r²SCAN", "starting_structure": "a guess, made by putting other elements into another crystal's structure, and relaxing or resizing it with learned potentials"}, "values": {"filled_shells": {"V 3d": {"electrons_per_atom": 4.0, "centre_eV": -1.82, "lower_mark_eV": -4.7, "upper_mark_eV": -0.5}, "Ni 3d": {"electrons_per_atom": 8.7, "centre_eV": -2.57, "lower_mark_eV": -3.3, "upper_mark_eV": -1.0}, "Pt 5d": {"electrons_per_atom": 8.7, "centre_eV": -4.92, "lower_mark_eV": -5.6, "upper_mark_eV": -3.0}}, "states_at_the_fermi_level_per_eV_per_atom": 1.06, "mean_states_per_eV_per_atom_in_ranges_from_the_fermi_level": {"−1.5 to 0 eV": 1.11, "−0.3 to 0 eV": 0.88, "0 to 0.3 eV": 1.13, "0 to 1.5 eV": 1.06}, "shares_at_the_fermi_level_percent": {"V 3d": 80, "Pt 5d": 7, "Ni 3d": 6, "the rest": 8}, "states_at_the_fermi_level_per_eV_per_atom_of_its_element": {"V 3d": 1.12, "Ni 3d": 0.94, "Pt 5d": 0.37}}, "ground_state": {"method": "r²SCAN", "program": "our DFT code", "energy_above_hull_meV_per_atom": 16, "magnetic_order": "antiferromagnetic"}, "notes_on_the_results": {"notes": ["Within 1.5 eV of the Fermi level the density of states, per eV and atom and averaged over about 0.1 eV, is highest (1.93) at the lower end of that range. Within 1.5 eV of the Fermi level it is lowest (0.61) at +1.10 eV.", "The remaining notes are on the crystal's structure and ground state.", "In its magnetic order, a distortion shifts atoms by up to 0.01 Å, which is averaged out in the structure that is given."]}, "run_times": {"this_property": ["Our DFT code, r²SCAN single point with density of states (16 atoms, 256 k-points, 1,372-point k-mesh for the density of states, spin-polarised): 4.9 min on 16 vCPUs (AMD EPYC)."]}}